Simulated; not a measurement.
{"formula": "Cs2NaCmCl6", "space_group": "Fm-3m", "property": "magnetic ground state among collinear orders", "method": {"name": "r²SCAN+rVV10", "program": "dft", "known_error": "On compounds of Ce, Yb and the actinides in our tests, it told rightly whether a magnet has a net moment or is an antiferromagnet in 29 of 41, and gave moments to 30 of 43 that have no magnetic order."}, "notes": ["The moments are spins alone, and a site's is that within a sphere whose radius is about 0.4 of its atom's shortest bond.", "The values with spin–orbit coupling rest on a further run, with no atom moved and the spins started along c. All the others leave it out.", "Nearly all the compounds of Cm from which the hull is built are copies of like elements' compounds, so a missing competing phase is likelier than usual.", "The gap of a halide in r²SCAN+rVV10 is typically 25 to 35% too narrow, by our tests.", "With spin–orbit coupling a gap in r²SCAN+rVV10 is usually too narrow, so it needn't be nearer the real one than the gap without."], "caution": "Some of these results are doubtful; see the notes after them.", "structure": {"cell": {"a": 10.753}, "sites": [["Cs", "8c", 0.25, 0.25, 0.25], ["Na", "4a", 0, 0, 0], ["Cm", "4b", 0.5, 0.5, 0.5], ["Cl", "24e", 0.2507, 0, 0]], "relaxed_in": "r²SCAN+rVV10", "starting_structure": "a guess, made by putting other elements into another crystal's structure, with its cell estimated from like compounds, by learned potentials and a fit to DFT's volumes"}, "values": {"magnetic_order": "ferromagnetic", "kind_of_order_is_decided_in_this_method": false, "net_moment_μB_per_formula_unit": 7.0, "magnetisation_T": 0.26, "site_moments_μB": {"Cm": 6.65}, "with_spin_orbit": {"sizes_of_spin_moments_μB": {"Cm": 6.48}, "net_spin_moment_μB_per_formula_unit": 6.83}, "without_it_on_the_same_k_points": {"sizes_of_spin_moments_μB": {"Cm": 6.65}, "net_spin_moment_μB_per_formula_unit": 7.0}, "list_of_orders": [{"order": "spins opposed in half of the Cm–Cm pairs at 7.60 Å", "energy_meV_per_magnetic_atom": -0.1}, {"order": "spins opposed in 2/3 of the Cm–Cm pairs at 7.60 Å", "energy_meV_per_magnetic_atom": -0.1}, {"order": "parallel spins", "energy_meV_per_magnetic_atom": 0}]}, "ground_state": {"method": "r²SCAN+rVV10", "program": "dft", "energy_above_hull_meV_per_atom": 0}, "notes_on_the_results": {"notes": ["By their coarse meshes of k-points, the list's energies can be several meV off.", "The magnetic order is undecided, since the lowest states are too close to rank with confidence. One of them has opposed spins and no net moment, and the values are for another. The spins lie 7.6 Å or more apart and hardly couple, so they would be paramagnetic at all but the lowest temperatures.", "No state is clearly lower than this one, of those found from three collinear starts. The list's distances and energies, per Cm, are from rougher runs with fewer k-points, on the structure relaxed from parallel spins. With the full k-points, and relaxed only where that promised a gain, the best other state lies 0.1 meV per Cm lower. That is so slight that parallel spins are shown by convention. In the rougher runs, an opposed order at −0.1 meV per Cm has a gap in r²SCAN+rVV10 that is 0.06 eV wider than parallel spins'."]}}